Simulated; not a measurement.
{"property": "local vibrational modes of a defect", "host": "crystalline InGaZnO₄, with Ga and Zn ordered in rows", "formula": "InGaZnO4", "defect": "Li on a site of Zn paired with an interstitial H", "symbol": "Li_Zn–H_i", "charge": "0", "space_group_of_the_host": "P2/m", "series": ["Local modes of an interstitial H paired with another defect, in crystalline InGaZnO₄, with Ga and Zn ordered in rows", "Local modes of Li_Zn–H_i in crystalline InGaZnO₄, with Ga and Zn ordered in rows, by charge", "Local modes of Li_Zn–H_i(0) across hosts"], "method": "Every value is calculated by DFT, and not measured, in the plane-wave PAW program VASP 6.6.1, and is in the meta-GGA r²SCAN unless it's under another method's name. The cell has 84 sites, on the lattice of r²SCAN in our DFT code, with one mean-value k-point, a cutoff of 500 eV and the PAW files Ga_d_GW, H_GW, In_d, Li_sv_GW, O_GW_new and Zn_GW. Each run began with a rough one in PBEsol. The form and spin that it starts from were the lowest at this charge in HSE06, in a search of many sites, shapes and spins in our DFT code, on an earlier build, in which this charge is stable for some Fermi levels. That leaves out states whose carrier spreads into the host's bands. Such a search misses a lower form in about 4% of cases. r²SCAN relaxed that start, and moved each light atom (H#1 and Li#2) by ±0.02 Å along three axes. The other force constants began as the perfect supercell's in r²SCAN, with guessed springs for new bonds. Those that a local mode needs were then calculated, by further moves along it, until at least 95% of it lay along calculated moves. That analysis is by our own code. To compare methods, the screened hybrid HSE06 and the GGAs PBEsol and RPBE were each set to relax the defect in that cell, and to move it there along the highest of those modes, up to three (only the highest of a degenerate set), allowing for a small change in their shape. All keep that one lattice. Each method's own would change its values. A stretch's anharmonic levels solve Schrödinger's equation on r²SCAN's curve along that mode alone. That leaves out its coupling to bends, rotation and the neighbours' own motion, which matters most for H between two atoms or in a strong hydrogen bond. There is no dispersion term, spin–orbit coupling, temperature or zero-point expansion of the lattice.", "lab_check": "For modes of H, r²SCAN passed a check against 43 measured lines, mostly stretches, in Si, Ge, III–V and II–VI compounds and oxides. Taking the anharmonic fundamental where one is given, it was 3.3% off on average and 12% at worst, and its changes between defects in one host were 15% off, with the right sign in all 61 that were over 3%. Ten of those stretches have only a harmonic value, which was 5% too high on average. With the same anharmonic shifts, HSE06 was about 4% off (mostly too high), PBEsol 6% (mostly too low) and RPBE 3%. For modes of heavier atoms, r²SCAN passed a check against 45 measured lines in semiconductors, with none in an oxide. It found no mode for one. Its harmonic values of the rest were 2.0% off on average and 9% at worst, and its changes between defects in one host were 8% off, with the right sign in 269 of the 270 that were over 3%. HSE06 was about 2% off, and PBEsol and RPBE 3 to 4% too low. Over both H and heavier atoms, 45 isotope shifts were 4.6% off. Most of the measured lines were read in abstracts, reviews and tables, and no mode in a gap of the host's bands was among them.", "known_error": "In 95 defects in oxides, nitrides and other crystals with wide gaps, a cell of about twice this size changed local modes by 0.5% on average and 2.6% at most, but for one that relaxed otherwise. A 2×2×2 k-mesh changed those of about 120 defects by 0.2% on average and 3% at most. Harder PAW files at 950 eV changed 115 defects' modes by 0.5% on average and 7% at most. Moving every atom changed three defects' by at most 0.2%. A mode near a band's edge can count as local in one cell and not in another, and one can be missed if it's weakly localised, above all in a gap, or if it lies mostly on a displaced neighbour. Under 1,000 cm⁻¹ HSE06's values, which come from its forces, are now and then rough. ", "definitions": "A local mode here lies outside the perfect crystal's phonon bands (over 1% above their top, or in a gap and 2.5% clear of them), and has at least 30% of its kinetic energy on the light atoms and their neighbours. The defect's other atoms may have modes of their own, which are given apart, and only where they were calculated and lie over 2% above the bands. The point group is that of the atoms within about 3 Å of the defect, to 0.05 Å. Modes that it makes degenerate are given as one, at their mean, since the cell's shape and its k-points can split them, and can lower the point group too. Wavenumbers are harmonic unless they're called anharmonic, and are for each element's commonest isotope. Whether a mode shows in infrared absorption or Raman scattering isn't calculated. A light atom's force constants and own wavenumbers are with every other atom held, along its three principal axes, and aren't lines of a spectrum. Its quartiles are those of the wavenumbers among which its kinetic energy along that axis is shared once all atoms move. Inside the host's bands these are rough, since they rest mostly on the perfect crystal's force constants, and are no sharp lines. A small v is a vacancy.", "structure_in_r²SCAN": {"shape": "One H lies between the sites, with 1 O at 1.00 Å. One Li lies 0.32 Å from a 5-fold site of Zn, with 1 H at 1.82 Å and 5 O at 1.89 to 2.18 Å. Those two atoms are 1.82 Å apart.", "point_group": "C1", "atoms_Å": {"H#1": "0.000 0.000 0.000", "Li#2": "-0.062 -1.517 1.006", "O#3": "0.011 0.537 0.842", "O#4": "-0.079 -1.217 -1.158", "O#5": "1.676 -2.229 1.207", "O#6": "-1.792 -2.315 1.081", "O#7": "0.015 -1.228 3.097"}, "largest_force_left_eV/Å": 0.007}, "electrons_in_r²SCAN": {"net_spin_μB": 0, "least_gap_within_one_spin_at_the_k_point_eV": 2.9, "energies_of_other_net_spins_above_it_unrelaxed_eV": {"2 μB": 2.91}}, "top_of_the_host's_phonon_bands_in_r²SCAN": "697 cm⁻¹, from the force constants of a perfect cell of 168 sites. Those lack the long-range field of the longest longitudinal optical waves, which may lie higher, or in a gap. Without that field a gap among the optical bands can also close, and a mode in it then isn't listed.", "local_modes": [{"r²SCAN_wavenumber_cm⁻¹": 3039, "degeneracy": 1, "lies": "336% above the host's phonon bands", "motion": "It mainly stretches O#3–H#1.", "shares_of_its_kinetic_energy": {"H#1": 0.94, "O#3": 0.06}, "moves_for_a_longest_of_1": {"H#1": "-0.01 -0.48 -0.88", "O#3": "0.00 0.03 0.06"}, "changes_of_bonds_with_those_moves": {"H#1–O#3": 1.06}, "isotopes_in_r²SCAN": [{"change": "D in place of H at H#1", "wavenumber_cm⁻¹": 2219, "shift_cm⁻¹": -820.1, "ratio_of_H's_to_D's": 1.37}, {"change": "¹⁸O in place of ¹⁶O at O#3", "wavenumber_cm⁻¹": 3028, "shift_cm⁻¹": -10.8}], "anharmonic_in_r²SCAN": {"fundamental_cm⁻¹": "not given, as the stretch pulls on the neighbours too hard for one coordinate to describe it, which makes its harmonic value rough too", "change_in_O#3–H#1_in_Å_and_energy_in_eV": ["-0.275 2.893", "-0.137 0.459", "0.000 0.000", "0.137 0.204", "0.275 0.544", "0.412 0.807", "0.549 0.949", "0.686 1.038"]}, "by_method_cm⁻¹": {"r²SCAN": 3039, "HSE06": 3149, "PBEsol": 2715, "RPBE": 2837}, "methods'_range_as_%_of_their_mean": 14.8}, {"r²SCAN_wavenumber_cm⁻¹": 1225, "degeneracy": 1, "lies": "76% above the host's phonon bands", "motion": "H#1 moves across its bond to O#3: a bend, or wag.", "shares_of_its_kinetic_energy": {"H#1": 0.94, "Li#2": 0.03}, "moves_for_a_longest_of_1": {"H#1": "0.23 0.85 -0.47", "Li#2": "0.00 -0.05 0.04"}, "changes_of_bonds_with_those_moves": {"H#1–Li#2": 1.05}, "isotopes_in_r²SCAN": [{"change": "D in place of H at H#1", "wavenumber_cm⁻¹": 893, "shift_cm⁻¹": -332.2, "ratio_of_H's_to_D's": 1.372}, {"change": "⁶Li in place of ⁷Li at Li#2", "wavenumber_cm⁻¹": 1229, "shift_cm⁻¹": 3.2}], "by_method_cm⁻¹": {"r²SCAN": 1225, "HSE06": 1242, "PBEsol": 1234, "RPBE": 1238}, "methods'_range_as_%_of_their_mean": 1.3}, {"r²SCAN_wavenumber_cm⁻¹": 1046, "degeneracy": 1, "lies": "50% above the host's phonon bands", "motion": "H#1 moves across its bond to O#3: a bend, or wag.", "shares_of_its_kinetic_energy": {"H#1": 0.93, "O#3": 0.05}, "moves_for_a_longest_of_1": {"H#1": "-0.97 0.20 -0.12", "O#3": "0.06 -0.01 -0.01"}, "changes_of_bonds_with_those_moves": {"H#1–Li#2": 0.22}, "isotopes_in_r²SCAN": [{"change": "D in place of H at H#1", "wavenumber_cm⁻¹": 776, "shift_cm⁻¹": -270.1, "ratio_of_H's_to_D's": 1.348}, {"change": "¹⁸O in place of ¹⁶O at O#3", "wavenumber_cm⁻¹": 1044, "shift_cm⁻¹": -2.8}], "by_method_cm⁻¹": {"r²SCAN": 1046, "HSE06": 1075, "PBEsol": 1064, "RPBE": 1061}, "methods'_range_as_%_of_their_mean": 2.7}], "light_atoms_in_r²SCAN": [{"atom": "H#1", "neighbours_Å": {"O#3": 0.999, "Li#2": 1.821}, "angle_between_them_°": 89, "nearest_N_O_or_F_that_it_faces": "O#4, at 1.68 Å from it and 2.66 Å from O#3, with an angle of 166° at the H", "principal_axes": [{"axis": "0.01 0.47 0.88", "force_constant_eV/Å²": 32.1, "own_wavenumber_cm⁻¹": 2941, "quartiles_cm⁻¹": [3040, 3040, 3040]}, {"axis": "0.23 0.86 -0.46", "force_constant_eV/Å²": 5.29, "own_wavenumber_cm⁻¹": 1195, "quartiles_cm⁻¹": [1230, 1230, 1230]}, {"axis": "0.97 -0.20 0.10", "force_constant_eV/Å²": 3.82, "own_wavenumber_cm⁻¹": 1015, "quartiles_cm⁻¹": [1050, 1050, 1050]}], "harmonic_zero_point_energy_saved_by_D_meV": 91}, {"atom": "Li#2", "neighbours_Å": {"H#1": 1.821, "O#5": 1.889, "O#6": 1.907, "O#3": 2.062, "O#7": 2.112, "O#4": 2.185}, "principal_axes": [{"axis": "1.00 -0.04 0.05", "force_constant_eV/Å²": 7.25, "own_wavenumber_cm⁻¹": 530, "quartiles_cm⁻¹": [430, 540, 590]}, {"axis": "-0.06 -0.92 0.38", "force_constant_eV/Å²": 5.98, "own_wavenumber_cm⁻¹": 482, "quartiles_cm⁻¹": [420, 440, 470]}, {"axis": "0.03 -0.39 -0.92", "force_constant_eV/Å²": 1.81, "own_wavenumber_cm⁻¹": 265, "quartiles_cm⁻¹": [210, 240, 280]}]}], "bonds_by_method_Å": {"H#1–O#3": {"r²SCAN": 0.999, "HSE06": 0.993, "PBEsol": 1.027, "RPBE": 1.013}, "H#1···O#4": {"r²SCAN": 1.682, "HSE06": 1.689, "PBEsol": 1.61, "RPBE": 1.614}, "Li#2–H#1": {"r²SCAN": 1.821, "HSE06": 1.827, "PBEsol": 1.823, "RPBE": 1.799}}, "host_crystal": {"primitive_cell_Å": ["6.6346 0.0248 0.0275", "-1.6479 2.8543 0.0000", "1.6985 0.9806 8.6074"], "supercell_matrices": {"84 sites": [[1, 2, -1], [0, -2, -1], [-1, 2, 0]]}}, "run_times": ["r²SCAN relaxation, force constants and local modes, in VASP, in the small cell (85 atoms): 6,199 s on 16 vCPUs (Intel Xeon).", "HSE06 relaxation and displacements, in VASP, in the small cell (85 atoms): 4,245 s on 32 vCPUs (AMD EPYC).", "PBEsol relaxation and displacements, in VASP, in the small cell (85 atoms): 934 s on 16 vCPUs (Intel Xeon).", "RPBE relaxation and displacements, in VASP, in the small cell (85 atoms): 999 s on 16 vCPUs (AMD EPYC).", "r²SCAN single point at another spin, in VASP, in the small cell (85 atoms): 336 s on 16 vCPUs (Intel Xeon)."]}